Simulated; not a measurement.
{"series": "Diffusion of B along the Σ5 (310)[001] symmetric tilt boundary of metals", "what_changes": "the host", "about": "These values are gathered from the members' own records, and the series may have further members that aren't given here. A pair of members is compared in the methods that have both. The methods disagree on it if two put it in opposite orders, each by more than any stated margin, and it's otherwise too close to tell if one is within that margin. Signs are counted likewise. A percentage is null where the mean size is within the margin. Agreement between methods doesn't show that they're right.", "quantities": [{"quantity": "activation energy in the easiest direction, in eV", "methods_and_checks": [{"for": ["Al (fcc)", "Cu (fcc)", "Mo (bcc)", "Rh (fcc)", "Ag (fcc)", "W (bcc)", "Ir (fcc)", "Au (fcc)"], "about": "r²SCAN forms and saddles in the DFT code, from a learned potential's search, with the other methods as single points on those structures, scaled to their own lattices. They're at 0 K, with one defect in a small periodic cell. Each activation energy counts from the lowest state in its own cell, so a boundary that binds the mover can have a higher one than the crystal and still carry more. H, B, C, N and O were made to travel only as interstitials. This sort missed its lab check, of activation energies in metals. Differences between guests in one metal were off by 0.41 eV, or 148% of their measured size. Differences between metals' self-diffusion were off by 0.50 eV, or 54% of their measured size. Most guests' measurements are of the triple product, which includes segregation, and were compared with the route's top over the guest in the perfect crystal. The median of three of our higher-energy boundaries stood for a polycrystal. Each was taken in its easiest direction, though a real polycrystal needs the harder ones too."}, {"for": ["Co (fcc)", "Ni (fcc)"], "about": "Each activation energy counts from the lowest state in its own cell, so a boundary that binds the mover can have a higher one than the crystal and still carry more. H, B, C, N and O were made to travel only as interstitials. This sort missed its lab check, of activation energies in metals. Differences between guests in one metal were off by 0.41 eV, or 148% of their measured size. Differences between metals' self-diffusion were off by 0.50 eV, or 54% of their measured size. Most guests' measurements are of the triple product, which includes segregation, and were compared with the route's top over the guest in the perfect crystal. The median of three of our higher-energy boundaries stood for a polycrystal. Each was taken in its easiest direction, though a real polycrystal needs the harder ones too."}], "members": [{"member": "Al (fcc)", "r²SCAN": 0.7, "PBEsol": 0.61, "RPBE": 0.56}, {"member": "Co (fcc)"}, {"member": "Ni (fcc)"}, {"member": "Cu (fcc)", "r²SCAN": 1.07, "PBEsol": 1.09, "RPBE": 0.96}, {"member": "Mo (bcc)", "r²SCAN": 2.2, "PBEsol": 2.15, "RPBE": 2.03}, {"member": "Rh (fcc)", "r²SCAN": 0.96, "PBEsol": 1.13, "RPBE": 0.89}, {"member": "Ag (fcc)", "r²SCAN": 0.52, "PBEsol": 0.61, "RPBE": 0.49}, {"member": "W (bcc)", "r²SCAN": 2.91, "PBEsol": 2.8, "RPBE": 2.67}, {"member": "Ir (fcc)", "r²SCAN": 1.02, "PBEsol": 1.17, "RPBE": 0.95}, {"member": "Au (fcc)", "r²SCAN": 0.23, "PBEsol": 0.32, "RPBE": 0.18}]}, {"quantity": "segregation energy of the lowest state, in eV (negative where it's bound)", "methods_and_checks": [{"for": ["Al (fcc)", "Cu (fcc)", "Mo (bcc)", "Rh (fcc)", "Ag (fcc)", "W (bcc)", "Ir (fcc)", "Au (fcc)"], "about": "r²SCAN forms and saddles in the DFT code, from a learned potential's search, with the other methods as single points on those structures, scaled to their own lattices. They're at 0 K, with one defect in a small periodic cell. Each activation energy counts from the lowest state in its own cell, so a boundary that binds the mover can have a higher one than the crystal and still carry more. H, B, C, N and O were made to travel only as interstitials. This sort missed its lab check, of activation energies in metals. Differences between guests in one metal were off by 0.41 eV, or 148% of their measured size. Differences between metals' self-diffusion were off by 0.50 eV, or 54% of their measured size. Most guests' measurements are of the triple product, which includes segregation, and were compared with the route's top over the guest in the perfect crystal. The median of three of our higher-energy boundaries stood for a polycrystal. Each was taken in its easiest direction, though a real polycrystal needs the harder ones too."}, {"for": ["Co (fcc)", "Ni (fcc)"], "about": "Each activation energy counts from the lowest state in its own cell, so a boundary that binds the mover can have a higher one than the crystal and still carry more. H, B, C, N and O were made to travel only as interstitials. This sort missed its lab check, of activation energies in metals. Differences between guests in one metal were off by 0.41 eV, or 148% of their measured size. Differences between metals' self-diffusion were off by 0.50 eV, or 54% of their measured size. Most guests' measurements are of the triple product, which includes segregation, and were compared with the route's top over the guest in the perfect crystal. The median of three of our higher-energy boundaries stood for a polycrystal. Each was taken in its easiest direction, though a real polycrystal needs the harder ones too."}], "members": [{"member": "Al (fcc)", "r²SCAN": -0.92, "PBEsol": -0.67, "RPBE": -0.63}, {"member": "Co (fcc)"}, {"member": "Ni (fcc)"}, {"member": "Cu (fcc)", "r²SCAN": -1.65, "PBEsol": -1.72, "RPBE": -1.3}, {"member": "Mo (bcc)", "r²SCAN": -3.37, "PBEsol": -3.41, "RPBE": -3.12}, {"member": "Rh (fcc)", "r²SCAN": -1.08, "PBEsol": -1.28, "RPBE": -0.92}, {"member": "Ag (fcc)", "r²SCAN": -0.66, "PBEsol": -0.78, "RPBE": -0.48}, {"member": "W (bcc)", "r²SCAN": -4.26, "PBEsol": -4.24, "RPBE": -3.93}, {"member": "Ir (fcc)", "r²SCAN": -1.77, "PBEsol": -1.95, "RPBE": -1.6}, {"member": "Au (fcc)", "r²SCAN": -0.71, "PBEsol": -0.87, "RPBE": -0.51}]}, {"quantity": "activation energy in the easiest direction less the perfect crystal's, in eV", "methods_and_checks": [{"for": ["Al (fcc)", "Cu (fcc)", "Mo (bcc)", "Rh (fcc)", "Ag (fcc)", "W (bcc)", "Ir (fcc)", "Au (fcc)"], "about": "r²SCAN forms and saddles in the DFT code, from a learned potential's search, with the other methods as single points on those structures, scaled to their own lattices. They're at 0 K, with one defect in a small periodic cell. Each activation energy counts from the lowest state in its own cell, so a boundary that binds the mover can have a higher one than the crystal and still carry more. H, B, C, N and O were made to travel only as interstitials. This sort missed its lab check, of activation energies in metals. Differences between guests in one metal were off by 0.41 eV, or 148% of their measured size. Differences between metals' self-diffusion were off by 0.50 eV, or 54% of their measured size. Most guests' measurements are of the triple product, which includes segregation, and were compared with the route's top over the guest in the perfect crystal. The median of three of our higher-energy boundaries stood for a polycrystal. Each was taken in its easiest direction, though a real polycrystal needs the harder ones too."}, {"for": ["Co (fcc)", "Ni (fcc)"], "about": "Each activation energy counts from the lowest state in its own cell, so a boundary that binds the mover can have a higher one than the crystal and still carry more. H, B, C, N and O were made to travel only as interstitials. This sort missed its lab check, of activation energies in metals. Differences between guests in one metal were off by 0.41 eV, or 148% of their measured size. Differences between metals' self-diffusion were off by 0.50 eV, or 54% of their measured size. Most guests' measurements are of the triple product, which includes segregation, and were compared with the route's top over the guest in the perfect crystal. The median of three of our higher-energy boundaries stood for a polycrystal. Each was taken in its easiest direction, though a real polycrystal needs the harder ones too."}], "members": [{"member": "Al (fcc)", "r²SCAN": -0.31, "PBEsol": -0.29, "RPBE": -0.28}, {"member": "Co (fcc)"}, {"member": "Ni (fcc)"}, {"member": "Cu (fcc)", "r²SCAN": 0.11, "PBEsol": 0.11, "RPBE": 0.08}, {"member": "Mo (bcc)", "r²SCAN": 0.92, "PBEsol": 0.91, "RPBE": 0.83}, {"member": "Rh (fcc)", "r²SCAN": -1.2, "PBEsol": -1.18, "RPBE": -1.15}, {"member": "Ag (fcc)", "r²SCAN": -0.36, "PBEsol": -0.38, "RPBE": -0.33}, {"member": "W (bcc)", "r²SCAN": 1.21, "PBEsol": 1.2, "RPBE": 1.1}, {"member": "Ir (fcc)", "r²SCAN": -1.38, "PBEsol": -1.33, "RPBE": -1.31}, {"member": "Au (fcc)", "r²SCAN": -0.37, "PBEsol": -0.44, "RPBE": -0.41}]}, {"quantity": "activation energy of that mover's dilute flux in the easiest direction less the perfect crystal's, in eV (with the segregation energy counted)", "methods_and_checks": [{"for": ["Al (fcc)", "Cu (fcc)", "Mo (bcc)", "Rh (fcc)", "Ag (fcc)", "W (bcc)", "Ir (fcc)", "Au (fcc)"], "about": "r²SCAN forms and saddles in the DFT code, from a learned potential's search, with the other methods as single points on those structures, scaled to their own lattices. They're at 0 K, with one defect in a small periodic cell. Each activation energy counts from the lowest state in its own cell, so a boundary that binds the mover can have a higher one than the crystal and still carry more. H, B, C, N and O were made to travel only as interstitials. This sort missed its lab check, of activation energies in metals. Differences between guests in one metal were off by 0.41 eV, or 148% of their measured size. Differences between metals' self-diffusion were off by 0.50 eV, or 54% of their measured size. Most guests' measurements are of the triple product, which includes segregation, and were compared with the route's top over the guest in the perfect crystal. The median of three of our higher-energy boundaries stood for a polycrystal. Each was taken in its easiest direction, though a real polycrystal needs the harder ones too."}, {"for": ["Co (fcc)", "Ni (fcc)"], "about": "Each activation energy counts from the lowest state in its own cell, so a boundary that binds the mover can have a higher one than the crystal and still carry more. H, B, C, N and O were made to travel only as interstitials. This sort missed its lab check, of activation energies in metals. Differences between guests in one metal were off by 0.41 eV, or 148% of their measured size. Differences between metals' self-diffusion were off by 0.50 eV, or 54% of their measured size. Most guests' measurements are of the triple product, which includes segregation, and were compared with the route's top over the guest in the perfect crystal. The median of three of our higher-energy boundaries stood for a polycrystal. Each was taken in its easiest direction, though a real polycrystal needs the harder ones too."}], "members": [{"member": "Al (fcc)", "r²SCAN": -1.24, "PBEsol": -0.96, "RPBE": -0.9}, {"member": "Co (fcc)"}, {"member": "Ni (fcc)"}, {"member": "Cu (fcc)", "r²SCAN": -1.54, "PBEsol": -1.61, "RPBE": -1.22}, {"member": "Mo (bcc)", "r²SCAN": -2.45, "PBEsol": -2.5, "RPBE": -2.3}, {"member": "Rh (fcc)", "r²SCAN": -2.28, "PBEsol": -2.46, "RPBE": -2.08}, {"member": "Ag (fcc)", "r²SCAN": -1.02, "PBEsol": -1.16, "RPBE": -0.81}, {"member": "W (bcc)", "r²SCAN": -3.05, "PBEsol": -3.05, "RPBE": -2.83}, {"member": "Ir (fcc)", "r²SCAN": -3.15, "PBEsol": -3.28, "RPBE": -2.9}, {"member": "Au (fcc)", "r²SCAN": -1.09, "PBEsol": -1.31, "RPBE": -0.91}]}]}